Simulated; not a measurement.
{"formula": "Cs2B2S7", "space_group": "C2/c", "property": "effective masses", "method": {"name": "r²SCAN+rVV10 without spin–orbit coupling or phonons, as the bare bands' conductivity masses, averaged over each edge's carriers at 300 K", "program": "The DFT code and BoltzTraP2 26.3.1", "known_error": "We have no test on bands as narrow as its holes', whose masses depend strongly on the functional, and whose real carriers often hop as small polarons, while in our tests the electrons' masses of 12 semiconductors were 8% off HSE06's."}, "notes": ["A carrier's mass is the harmonic mean over directions.", "The distance to the next band is the least at one k-point, among the states within 0.1 eV of the edge.", "Coordinates of k are in the reciprocal axes of the conventional cell.", "The remaining notes are on the crystal's structure and ground state.", "The gap in r²SCAN+rVV10 is typically 20 to 30% too narrow, by our tests."], "values": {"electron_mass_mₑ": 1.2, "electron_masses_by_direction_mₑ": {"at 14° from the normal to the bc plane": 0.44, "at 14° from c": 8.1, "along b": 12}, "electron_density_of_states_mass_mₑ": 3.4, "effective_density_of_conduction_states_at_300_K_per_cm3": 1.6e+20, "conduction_bottom_at": "zone-boundary point k = (1, 0, 0)", "distance_to_the_next_conduction_band_eV": 0.02, "hole_mass_mₑ": 7.3, "hole_masses_by_direction_mₑ": {"at 11° from the normal to the bc plane": 5.5, "along b": 8.6, "at 11° from c": 9.0}, "hole_density_of_states_mass_mₑ": 7.6, "effective_density_of_valence_states_at_300_K_per_cm3": 5.2e+20, "valence_top_at": "near k = (0.13, 0, 0.27)", "distance_to_the_next_valence_band_eV": 0.0}, "structure": {"cell": {"a": 15.491, "b": 7.327, "c": 12.464, "beta": 125.09}, "sites": [["Cs", "8f", 0.1054, 0.2429, 0.0207], ["B", "8f", 0.1153, 0.2688, 0.3529], ["S", "4e", 0, 0.4358, 0.25], ["S", "8f", 0.0755, 0.0322, 0.2707], ["S", "8f", 0.1389, 0.2781, 0.5215], ["S", "8f", 0.2257, 0.3745, 0.3493]], "relaxed_in": "r²SCAN+rVV10", "starting_structure": "a guess, made by putting other elements into another crystal's structure, and relaxing or resizing it with learned potentials"}, "ground_state": {"method": "r²SCAN+rVV10", "program": "dft", "energy_above_hull_meV_per_atom": 10, "magnetic_order": "none"}, "run_times": {"this_property": ["r²SCAN+rVV10 single point with band energies, 7 runs (22 atoms, 24 k-points): from 6 s (bands at 9 k-points) to 35 s (bands at 320 k-points) on 16 vCPUs (AMD EPYC), summing to 2.2 min.", "BoltzTraP2, band interpolation and Boltzmann transport (22 atoms, 12 bands, 492 irreducible k-points): 22 s on 4 vCPUs (AMD EPYC).", "Together these used 36 vCPU-minutes."]}}